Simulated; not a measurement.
{"formula": "Cs2KLuSb2", "space_group": "Ibam", "property": "effective masses", "method": {"name": "r²SCAN+rVV10 without spin–orbit coupling or phonons, as the bare bands' conductivity masses, averaged over each edge's carriers at 300 K", "program": "The DFT code and BoltzTraP2 26.3.1", "known_error": "In our tests against HSE06 with spin–orbit coupling, r²SCAN's mean masses were 8% off for the electrons of 12 semiconductors and 13% off for the holes of nine, which were mostly too light."}, "notes": ["A carrier's mass is the harmonic mean over directions.", "The distance to the next band is the least at one k-point, among the states within 0.1 eV of the edge.", "Spin–orbit coupling on its heavy atoms can change the masses markedly.", "Values are capped at 50 mₑ. A heavier mass is only rough, and the interpolation's noise can make it far too light.", "Coordinates of k are in the reciprocal axes of the conventional cell.", "The remaining notes are on the crystal's structure and ground state.", "The gap in r²SCAN+rVV10 is typically 20 to 30% too narrow, by our tests."], "values": {"electron_mass_mₑ": 0.87, "electron_masses_by_direction_mₑ": {"along c": 0.71, "along a": 0.98, "along b": 0.99}, "electron_density_of_states_mass_mₑ": 1.1, "effective_density_of_conduction_states_at_300_K_per_cm3": 2.9e+19, "conduction_bottom_at": "Γ", "distance_to_the_next_conduction_band_eV": 0.01, "hole_mass_mₑ": 1.2, "hole_masses_by_direction_mₑ": {"along c": 0.45, "along a": 3.0, "along b": "over 50"}, "hole_density_of_states_mass_mₑ": 2.7, "effective_density_of_valence_states_at_300_K_per_cm3": 1.1e+20, "valence_top_at": "near k = (0, 0.53, 0)", "distance_to_the_next_valence_band_eV": 0.3}, "structure": {"cell": {"a": 8.024, "b": 17.225, "c": 7.553}, "sites": [["Cs", "8j", 0.2283, 0.1795, 0], ["K", "4a", 0, 0, 0.25], ["Lu", "4b", 0.5, 0, 0.25], ["Sb", "8j", 0.2002, 0.4034, 0]], "relaxed_in": "r²SCAN+rVV10", "starting_structure": "a guess, made by putting other elements into another crystal's structure, and relaxing or resizing it with learned potentials"}, "ground_state": {"method": "r²SCAN+rVV10", "program": "dft", "energy_above_hull_meV_per_atom": 0, "magnetic_order": "none"}, "notes_on_the_results": {"notes": ["The valence band comes within 0.02 eV of its top at Γ too.", "Holes, whose edge lies at a point near k = (0, 0.53, 0): 0.45 mₑ along c, 3.03 along a and 110 along b, with a harmonic mean of 1.16. Their band comes within 0.02 eV of that edge at Γ, where the gap counts as direct. Their density-of-states mass, with all bands and valleys, is 2.68 mₑ. At the edge's own wavevector, the next band lies 0.56 eV lower. Among the states within 0.1 eV of the edge, that vertical distance falls to about 0.30 eV."]}, "run_times": {"this_property": ["r²SCAN+rVV10 single point with band energies, 6 runs (12 atoms, 16 k-points): from 12 s (bands at 26 k-points) to 64 s (bands at 320 k-points) on 16 vCPUs (Intel Xeon), summing to 4.0 min.", "r²SCAN+rVV10 single point with band energies (12 atoms, 16 k-points, bands at 1 k-point): 18 s on 4 vCPUs (Intel Xeon).", "BoltzTraP2, band interpolation and Boltzmann transport (12 atoms, 6 bands, 561 irreducible k-points): 11 s on 4 vCPUs (Intel Xeon).", "Together these used 66 vCPU-minutes."]}}